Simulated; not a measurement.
{"series": "added HX (6.9 per nm², or 3 for each (1×1) cell of the unreconstructed face), on bare monoclinic HfO₂(-111)", "what_changes": "the halogen X", "about": "These values are gathered from the members' own records, and the series may have further members that aren't given here. A pair of members is compared in the methods that have both. The methods disagree on it if two put it in opposite orders, each by more than any stated margin, and it's otherwise too close to tell if one is within that margin. Signs are counted likewise. A percentage is null where the mean size is within the margin. Agreement between methods doesn't show that they're right.", "quantities": [{"quantity": "the mean energy of HX(g) → HX(surface, split or whole), in eV", "methods_and_checks": ["r²SCAN+rVV10, on the lowest structures that a search on learned potentials and DFT's relaxations found. A mean or a change counts from the starting surface. RPBE, rev-vdW-DF2 and HSE06 are single points on the r²SCAN+rVV10 structures and lattice, and of those only rev-vdW-DF2 has dispersion. The cell keeps the untreated lattice, so a modified layer can be strained. Energies have no zero-point, thermal or spin–orbit terms, and none is a barrier. These values haven't been checked against measurements."], "members": [{"member": "F", "note": "Back bonds broken in the cell: 6. Added atoms that lie beneath a neighbour, other than H on N, O or a halogen: 0. Still whole: 0 of the 9 HF. New bonds among the surface's own atoms: 3 Hf–O. Formed, and still on the surface: 3 H₂O (3 bonded to an atom of the surface).", "r²SCAN+rVV10": -1.9, "RPBE": -1.22, "rev-vdW-DF2": -1.65, "HSE06": -1.62}, {"member": "Cl", "note": "Back bonds broken in the cell: 6. Added atoms that lie beneath a neighbour, other than H on N, O or a halogen: 0. Still whole: 0 of the 9 HCl. New bonds among the surface's own atoms: 3 Hf–O. Formed, and still on the surface: 3 H₂O (3 bonded to an atom of the surface).", "r²SCAN+rVV10": -1.54, "RPBE": -0.65, "rev-vdW-DF2": -1.3, "HSE06": -1.2}, {"member": "Br", "note": "Back bonds broken in the cell: 6. Added atoms that lie beneath a neighbour, other than H on N, O or a halogen: 0. Still whole: 1 of the 9 HBr. New bonds among the surface's own atoms: 3 Hf–O. Formed, and still on the surface: 3 H₂O (3 bonded to an atom of the surface).", "r²SCAN+rVV10": -1.47, "RPBE": -0.59, "rev-vdW-DF2": -1.24, "HSE06": -1.12}], "agreement": {"margin": 0.03, "all methods": {"on_each_member's_sign": {"agree": 3, "disagree": 0}, "on_each_pair's_order": {"agree": 3, "disagree": 0}}, "RPBE against r²SCAN+rVV10": {"on_each_member's_sign": {"agree": 3, "disagree": 0}, "on_each_pair's_order": {"agree": 3, "disagree": 0}, "mean_difference": 0.817, "mean_absolute_difference_as_percent_of_the_mean_size": 49.9, "mean_absolute_difference_in_changes_between_members_as_percent_of_their_mean_size": 48.8}, "rev-vdW-DF2 against r²SCAN+rVV10": {"on_each_member's_sign": {"agree": 3, "disagree": 0}, "on_each_pair's_order": {"agree": 3, "disagree": 0}, "mean_difference": 0.24, "mean_absolute_difference_as_percent_of_the_mean_size": 14.7, "mean_absolute_difference_in_changes_between_members_as_percent_of_their_mean_size": 4.7}, "HSE06 against r²SCAN+rVV10": {"on_each_member's_sign": {"agree": 3, "disagree": 0}, "on_each_pair's_order": {"agree": 3, "disagree": 0}, "mean_difference": 0.323, "mean_absolute_difference_as_percent_of_the_mean_size": 19.8, "mean_absolute_difference_in_changes_between_members_as_percent_of_their_mean_size": 16.3}}}, {"quantity": "the rise of the vacuum level over the slab's inside, in eV", "methods_and_checks": ["r²SCAN+rVV10, on the lowest structures that a search on learned potentials and DFT's relaxations found. A mean or a change counts from the starting surface. RPBE, rev-vdW-DF2 and HSE06 are single points on the r²SCAN+rVV10 structures and lattice, and of those only rev-vdW-DF2 has dispersion. The cell keeps the untreated lattice, so a modified layer can be strained. Energies have no zero-point, thermal or spin–orbit terms, and none is a barrier. These values haven't been checked against measurements. A rebuilt layer's shift of levels depends on the structure that its search ended in, which all the methods share. In 76 such layers a second search moved it by a mean 22% (0.24 eV) in r²SCAN+rVV10, and by up to 2 eV, with a change of sign. It moved 78 plain overlayers' shifts by a mean 4%, and seven of those by 0.05 to 0.5 eV."], "members": [{"member": "F", "r²SCAN+rVV10": 0.42, "RPBE": 0.44, "rev-vdW-DF2": 0.35, "HSE06": 0.53}, {"member": "Cl", "r²SCAN+rVV10": 1.44, "RPBE": 1.46, "rev-vdW-DF2": 1.31, "HSE06": 1.52}, {"member": "Br", "r²SCAN+rVV10": 1.22, "RPBE": 1.21, "rev-vdW-DF2": 1.06, "HSE06": 1.26}], "agreement": {"margin": 0.03, "all methods": {"on_each_member's_sign": {"agree": 3, "disagree": 0}, "on_each_pair's_order": {"agree": 3, "disagree": 0}}, "RPBE against r²SCAN+rVV10": {"on_each_member's_sign": {"agree": 3, "disagree": 0}, "on_each_pair's_order": {"agree": 3, "disagree": 0}, "mean_difference": 0.01, "mean_absolute_difference_as_percent_of_the_mean_size": 1.6, "mean_absolute_difference_in_changes_between_members_as_percent_of_their_mean_size": 2.9}, "rev-vdW-DF2 against r²SCAN+rVV10": {"on_each_member's_sign": {"agree": 3, "disagree": 0}, "on_each_pair's_order": {"agree": 3, "disagree": 0}, "mean_difference": -0.12, "mean_absolute_difference_as_percent_of_the_mean_size": 11.7, "mean_absolute_difference_in_changes_between_members_as_percent_of_their_mean_size": 8.8}, "HSE06 against r²SCAN+rVV10": {"on_each_member's_sign": {"agree": 3, "disagree": 0}, "on_each_pair's_order": {"agree": 3, "disagree": 0}, "mean_difference": 0.0767, "mean_absolute_difference_as_percent_of_the_mean_size": 7.5, "mean_absolute_difference_in_changes_between_members_as_percent_of_their_mean_size": 6.9}}}, {"quantity": "the energy to take off HfX₄(g), in eV", "methods_and_checks": ["r²SCAN+rVV10. Each value is one local removal from the lowest structure that a search found, with ligands from within 5 Å. What stays behind was only relaxed, so a value is an upper bound, and can jump by several eV between members with the atom that was within reach and how well its hole heals. All the methods share those structures, so their agreement doesn't make such a jump a trend in etching. None has been checked against a measurement. RPBE, rev-vdW-DF2 and HSE06 are single points on the r²SCAN+rVV10 structures and lattice, and of those only rev-vdW-DF2 has dispersion. The cell keeps the untreated lattice, so a modified layer can be strained. Energies have no zero-point, thermal or spin–orbit terms, and none is a barrier."], "members": [{"member": "F", "note": "Bonds cut: 4 Hf–F and 7 Hf–O. It had none of its 4 ligands, and took 4 from other atoms.", "r²SCAN+rVV10": 7.0, "RPBE": 3.42, "rev-vdW-DF2": 5.82, "HSE06": 5.64}, {"member": "Cl", "note": "Bonds cut: 6 Hf–O and 3 Hf–Cl. It had 1 of its 4 ligands, and took 3 from other atoms. With the rest in its lowest known form it would be 4.89 eV in r²SCAN+rVV10.", "r²SCAN+rVV10": 5.49, "RPBE": 1.25, "rev-vdW-DF2": 4.58, "HSE06": 3.82}, {"member": "Br", "note": "Bonds cut: 5 Hf–O, 3 Hf–Br and 1 Br–H. It had 2 of its 4 ligands, but by the net change it left 1 of those behind, and took 3 from other atoms.", "r²SCAN+rVV10": 3.99, "RPBE": 0.5, "rev-vdW-DF2": 3.34, "HSE06": 2.42}], "agreement": {"margin": 0.03, "all methods": {"on_each_member's_sign": {"agree": 3, "disagree": 0}, "on_each_pair's_order": {"agree": 3, "disagree": 0}}, "RPBE against r²SCAN+rVV10": {"on_each_member's_sign": {"agree": 3, "disagree": 0}, "on_each_pair's_order": {"agree": 3, "disagree": 0}, "mean_difference": -3.77, "mean_absolute_difference_as_percent_of_the_mean_size": 68.6, "mean_absolute_difference_in_changes_between_members_as_percent_of_their_mean_size": 24.9}, "rev-vdW-DF2 against r²SCAN+rVV10": {"on_each_member's_sign": {"agree": 3, "disagree": 0}, "on_each_pair's_order": {"agree": 3, "disagree": 0}, "mean_difference": -0.913, "mean_absolute_difference_as_percent_of_the_mean_size": 16.6, "mean_absolute_difference_in_changes_between_members_as_percent_of_their_mean_size": 17.6}, "HSE06 against r²SCAN+rVV10": {"on_each_member's_sign": {"agree": 3, "disagree": 0}, "on_each_pair's_order": {"agree": 3, "disagree": 0}, "mean_difference": -1.53, "mean_absolute_difference_as_percent_of_the_mean_size": 27.9, "mean_absolute_difference_in_changes_between_members_as_percent_of_their_mean_size": 10.3}}}, {"quantity": "the energy to take off H₂O(g), in eV", "methods_and_checks": ["r²SCAN+rVV10. Each value is one local removal from the lowest structure that a search found, with ligands from within 5 Å. What stays behind was only relaxed, so a value is an upper bound, and can jump by several eV between members with the atom that was within reach and how well its hole heals. All the methods share those structures, so their agreement doesn't make such a jump a trend in etching. None has been checked against a measurement. RPBE, rev-vdW-DF2 and HSE06 are single points on the r²SCAN+rVV10 structures and lattice, and of those only rev-vdW-DF2 has dispersion. The cell keeps the untreated lattice, so a modified layer can be strained. Energies have no zero-point, thermal or spin–orbit terms, and none is a barrier."], "members": [{"member": "F", "note": "Bonds cut: 1 Hf–O. It had 2 of its 2 ligands already.", "r²SCAN+rVV10": 1.55, "RPBE": 0.81, "rev-vdW-DF2": 1.37, "HSE06": 1.24}, {"member": "Cl", "note": "Bonds cut: 1 Hf–O. It had 2 of its 2 ligands already.", "r²SCAN+rVV10": 1.41, "RPBE": 0.71, "rev-vdW-DF2": 1.25, "HSE06": 1.12}, {"member": "Br", "note": "Bonds cut: 1 Hf–O. It had 2 of its 2 ligands already.", "r²SCAN+rVV10": 1.15, "RPBE": 0.48, "rev-vdW-DF2": 1.02, "HSE06": 0.87}], "agreement": {"margin": 0.03, "all methods": {"on_each_member's_sign": {"agree": 3, "disagree": 0}, "on_each_pair's_order": {"agree": 3, "disagree": 0}}, "RPBE against r²SCAN+rVV10": {"on_each_member's_sign": {"agree": 3, "disagree": 0}, "on_each_pair's_order": {"agree": 3, "disagree": 0}, "mean_difference": -0.703, "mean_absolute_difference_as_percent_of_the_mean_size": 51.3, "mean_absolute_difference_in_changes_between_members_as_percent_of_their_mean_size": 17.5}, "rev-vdW-DF2 against r²SCAN+rVV10": {"on_each_member's_sign": {"agree": 3, "disagree": 0}, "on_each_pair's_order": {"agree": 3, "disagree": 0}, "mean_difference": -0.157, "mean_absolute_difference_as_percent_of_the_mean_size": 11.4, "mean_absolute_difference_in_changes_between_members_as_percent_of_their_mean_size": 12.5}, "HSE06 against r²SCAN+rVV10": {"on_each_member's_sign": {"agree": 3, "disagree": 0}, "on_each_pair's_order": {"agree": 3, "disagree": 0}, "mean_difference": -0.293, "mean_absolute_difference_as_percent_of_the_mean_size": 21.4, "mean_absolute_difference_in_changes_between_members_as_percent_of_their_mean_size": 7.5}}}]}